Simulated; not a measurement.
{"material": "Pm-3m MgAu(100) on Pmn2₁ Te₂SO₇(010)", "family": "metals on semiconductors and insulators", "design": {"substrate": "Te2SO7", "film": "MgAu", "fit": 1}, "method": "One abrupt interface between two stoichiometric slabs in vacuum, at 0 K, with the film strained to the substrate. Indices are on the axes of each space group's standard setting. Each crystal was relaxed beforehand in r²SCAN+rVV10 in VASP. The learned potential PET-MAD ranked its faces and endings, and with D3 chose the arrangement, and but for magnetic metals and some other magnets set the film's thinning and inner displacements and each slab's far face, which DFT holds as they are. r²SCAN+rVV10 in our DFT code (PAW, 480 eV, dipole correction) relaxed up to 6 Å on each side of the interface, and the same atoms of each slab alone, for up to three pairs of endings. The values are those of the pair with the highest work of separation less the cost of its two cuts, which is the potential's less what the bare slabs gain in DFT. Band edges are those of the unstrained bulk crystals in HSE06, plus any spin–orbit shift from r²SCAN in VASP, lined up by the atoms' potentials in each slab's middle, and followed to the interface along any field there.", "check_against_measurements": {"summary": "The barriers were compared with published measurements on 249 pairs, whatever face was measured and with a pair's two barriers related by its measured gap, and were 0.45 eV off for electrons and 0.53 for holes (root mean square), with the largest misses on wide gaps. Their differences between two substrates under one metal beat predicting none, though for electrons only narrowly without the gaps of over 5 eV, but those between two metals on one substrate didn't: they were 0.44 eV off against 0.38, though 70% of those measured at 0.2 eV or more had the right sign. The works were compared with those of 62 pairs, mostly from liquid drops on ceramics or glass and then raised by 28% (the median by which the solid metals' calculated surface energies exceed their liquids' measured surface tensions), and were 0.76 J/m² too high on average, most of all on nitrides, SiC and diamond, and their differences were worse than predicting none (1.04 against 0.54 J/m²). The dipole is unchecked. Where two metals' barriers were calculated to differ by 0.65 eV or more, the measured difference was typically a third of that, so a ranking of metals is the calculation's, and may not hold in real contacts. The 25 electron barriers that were calculated at 0.6 eV or less, with 1.5 eV or more for holes, were 0.5 eV too low on average. About a fifth of the library was added after this comparison: most of its magnets, ordered alloys and semimetals, every crystal of over 24 atoms, and those with Pr, Nd or a noble gas. Eleven electron barriers with those metals, seven of them Cr's, were then 0.77 eV off, or 0.43 without Cr on BN, which was 2.2 eV too low. Three more were stopped unfinished.", "properties": {"electron barrier": {"bar": "missed, with an error in a change of substrate of 0.63 eV, against a bar of 0.40 and 1.31 for predicting no change", "least_change_taken_as_resolved": "0.65 eV"}, "hole barrier": {"bar": "missed, with an error in a change of substrate of 0.80 eV, against a bar of 0.40 and 1.71 for predicting no change", "least_change_taken_as_resolved": "0.8 eV"}}, "failed": {"a barrier's change between two metals on one substrate": "an error of 0.44 eV, against a bar of 0.40 and 0.38 for predicting no change", "work of separation": "an error in a change of 1.04 J/m², against a bar of 0.45 and 0.54 for predicting no change"}}, "known_limit": "Against measurements of liquid metals on crystals with a gap, this method's works of separation did worse than predicting no change. They are those of ideal, clean faces, and can be many times the measured ones, above all on diamond, SiC and nitrides.", "warnings": ["Nothing tests how far the two crystals would react in time, or whether this interface could be grown. Other faces, endings or oxygen contents can give very different values."], "caution": "Some of these results are doubtful; see the notes after them.", "substrate": {"formula": "Te2SO7", "space_group": "Pmn2_1", "lattice_lengths_A": [8.824, 6.931, 4.598], "face": "(010)", "cells_in_the_ending": 1, "outer_planes_before_relaxing": "O, SO₂ at 1.5 Å, O at 2.4 Å", "on_the_relaxed_bare_face": "each element's outermost atom lies at a depth of 0.0 Å for O, 1.3 Å for S and 3.3 Å for Te", "hse06_gap_eV": 4.83, "r2scan_rvv10_gap_without_spin_orbit_coupling_eV": 4.11, "spin_orbit_coupling_included": true, "bare_ionisation_energy_eV": 9.13, "bare_electron_affinity_eV": 4.3}, "film": {"formula": "MgAu", "space_group": "Pm-3m", "lattice_lengths_A": [3.253, 3.253, 3.253], "face": "(100)", "cells_in_the_ending": 1, "outer_planes_before_relaxing": "Mg, Au at 1.6 Å", "on_the_relaxed_bare_face": "each element's outermost atom lies at a depth of 0.0 Å for Mg and 1.6 Å for Au", "note": "The lattice lengths are the unstrained crystal's, and the bare levels the strained film's.", "bare_work_function_eV": 3.35}, "fit": "4 cells of MgAu(100) on 1 of Te₂SO₇(010), with [011] along [001], in 40.6 Å² and 92 atoms; the film is strained by −0.1% and −4.1% in the plane and +3.7% along its normal", "values": {"electron_barrier_eV": 2.16, "hole_barrier_eV": 2.67, "work_of_separation_J_per_m2": 1.07, "shortest_distance_across_A": 1.99, "interface_dipole_eV": -3.11}, "standard_errors": {}, "definitions": {"electron_barrier_eV": "The substrate's conduction edge less the Fermi level.", "hole_barrier_eV": "The Fermi level less the substrate's valence edge.", "work_of_separation_J_per_m2": "The energy to part the interface into two relaxed slabs, with the film still strained.", "shortest_distance_across_A": "The shortest distance between an atom of the substrate and one of the film.", "interface_dipole_eV": "How far joining raises the film's levels against the substrate's, from where a common vacuum level puts them."}, "search": ["the learned potential PET-MAD, with D3's dispersion, relaxed 32 placings of 2 pairs of endings, and has a work of separation of 1.27 J/m² for this one", "Te₂SO₇ ends, before relaxing and in one cell of its face, in O, SO₂ at 1.5 Å, O at 2.4 Å", "MgAu ends, before relaxing and in one cell of its face, in Mg, Au at 1.6 Å"], "other_endings": ["in the same DFT with MgAu ending in Au, Mg at 1.6 Å, which ranks 0.94 J/m² behind: electron barrier 0.41 eV, hole barrier 4.41 eV, dipole −0.05 eV and work of separation 0.15 J/m², with a bare work function of 4.67 eV for MgAu and Au–O nearest across (its joined cell's furthest atom, of O, moved 0.46 Å)"], "bonding": "shortest distance across 1.99 Å (Mg–O, the film's atom first); contacts within 1.17 times their covalent radii and 0.7 Å of both atoms' shortest: Mg–O 12.3 per nm² at 1.99–2.22 Å", "structure": {"cell_A": [[4.598, 0.0, 0.0], [0.0, 8.824, 0.0], [0.0, 0.0, 50.4]], "symbols": "O S O O O Te Te O O O O O O Te Te O O O O S S O O O O Te Te O O O O O O Te Te O O O O S S O O O O Te Te O O O O O O Te Te O O O S O Au Mg Au Mg Au Mg Au Mg Au Mg Au Mg Au Mg Au Mg Au Mg Au Mg Au Mg Au Mg Au Mg Au Mg Au Mg Au Mg", "substrate_atoms": 60, "positions_from_the_learned_potential_A": [[0.32, 4.42, 7.13], [4.33, 4.42, 8.42], [3.46, 3.19, 8.64], [3.47, 5.64, 8.64], [0.73, 4.41, 9.55], [2.3, 2.67, 10.4], [2.3, 6.15, 10.41], [3.97, 1.97, 11.02], [3.97, 6.86, 11.03], [2.82, 4.41, 11.07], [0.51, 8.82, 12.36], [1.69, 2.4, 12.33], [1.68, 6.41, 12.33], [4.59, 1.78, 12.93], [4.59, 7.05, 12.94], [0.14, 4.41, 13.93], [3.02, 0.0, 14.06], [1.1, 1.22, 14.85], [1.1, 7.6, 14.85], [1.94, 0.0, 15.06], [4.24, 4.41, 15.3], [3.4, 3.19, 15.51], [3.4, 5.63, 15.51], [0.72, 4.41, 16.3], [2.43, 0.0, 16.43], [2.28, 2.64, 17.4], [2.28, 6.18, 17.4], [4.0, 2.09, 17.99], [4.0, 6.73, 17.99], [2.72, 4.41, 18.01], [0.42, 0.0, 19.27], [1.7, 2.32, 19.3], [1.7, 6.5, 19.3], [4.58, 1.77, 19.88], [4.58, 7.06, 19.88], [0.14, 4.41, 20.86], [3.02, 0.0, 20.99], [1.1, 1.22, 21.78], [1.1, 7.6, 21.78], [1.94, 0.0, 21.99], [4.24, 4.41, 22.23], [3.4, 3.19, 22.44], [3.4, 5.63, 22.44], [0.72, 4.41, 23.23], [2.42, 0.0, 23.38], [2.25, 2.65, 24.23], [2.26, 6.18, 24.24], [3.95, 1.98, 24.9], [3.97, 6.83, 24.91], [2.81, 4.41, 24.86], [0.57, 8.82, 26.39], [1.64, 2.48, 26.25], [1.66, 6.35, 26.26], [4.55, 1.8, 26.74], [4.56, 7.02, 26.77], [2.8, 0.01, 27.96], [2.39, 1.25, 30.01], [2.37, 7.66, 30.04], [3.02, 0.03, 29.4], [4.47, 0.02, 29.69], [0.67, 6.64, 43.27], [2.97, 6.64, 41.73], [0.68, 6.64, 39.99], [2.98, 6.64, 38.31], [0.67, 6.63, 36.61], [2.96, 6.63, 34.96], [0.66, 6.74, 33.15], [2.97, 6.62, 31.69], [0.67, 2.23, 43.27], [2.97, 2.23, 41.73], [0.68, 2.23, 39.99], [2.98, 2.23, 38.31], [0.67, 2.24, 36.61], [2.97, 2.24, 34.96], [0.67, 2.13, 33.14], [2.97, 2.25, 31.69], [2.97, 0.02, 43.27], [0.67, 0.02, 41.73], [2.98, 0.02, 39.99], [0.68, 0.02, 38.31], [3.01, 0.02, 36.63], [0.74, 0.03, 34.98], [3.08, 0.03, 33.34], [0.86, 0.02, 31.46], [2.97, 4.43, 43.27], [0.67, 4.43, 41.73], [2.98, 4.44, 39.99], [0.68, 4.44, 38.31], [2.95, 4.44, 36.63], [0.63, 4.43, 34.94], [2.88, 4.43, 33.26], [0.6, 4.44, 31.79]], "relaxed_positions_A": [[0.32, 4.42, 7.13], [4.33, 4.42, 8.42], [3.46, 3.19, 8.64], [3.47, 5.64, 8.64], [0.73, 4.41, 9.55], [2.3, 2.67, 10.4], [2.3, 6.15, 10.41], [3.97, 1.97, 11.02], [3.97, 6.86, 11.03], [2.82, 4.41, 11.07], [0.51, 8.82, 12.36], [1.69, 2.4, 12.33], [1.68, 6.41, 12.33], [4.59, 1.78, 12.93], [4.59, 7.05, 12.94], [0.14, 4.41, 13.93], [3.02, 0.0, 14.06], [1.1, 1.22, 14.85], [1.1, 7.6, 14.85], [1.94, 0.0, 15.06], [4.24, 4.41, 15.3], [3.4, 3.19, 15.51], [3.4, 5.63, 15.51], [0.72, 4.41, 16.3], [2.43, 0.0, 16.43], [2.28, 2.64, 17.4], [2.28, 6.18, 17.4], [4.0, 2.09, 17.99], [4.0, 6.73, 17.99], [2.72, 4.41, 18.01], [0.42, 0.0, 19.27], [1.7, 2.32, 19.3], [1.7, 6.5, 19.3], [4.58, 1.77, 19.88], [4.58, 7.06, 19.88], [0.14, 4.41, 20.86], [3.02, 0.0, 20.99], [1.1, 1.22, 21.78], [1.1, 7.6, 21.78], [1.94, 0.0, 21.99], [4.24, 4.41, 22.23], [3.4, 3.19, 22.44], [3.4, 5.63, 22.44], [0.72, 4.41, 23.23], [2.44, 0.04, 23.36], [2.25, 2.75, 24.23], [2.55, 6.34, 24.52], [4.01, 2.08, 24.87], [4.29, 6.66, 24.86], [2.68, 4.39, 25.07], [-0.07, 8.73, 26.4], [1.72, 2.13, 26.18], [2.14, 6.83, 26.51], [4.54, 1.76, 26.67], [5.06, 7.06, 27.38], [2.5, 0.77, 28.54], [2.15, 1.94, 30.65], [2.19, 8.39, 30.64], [2.8, 0.76, 29.94], [4.25, 0.8, 30.22], [0.59, 7.31, 43.68], [2.89, 7.31, 42.14], [0.6, 7.31, 40.4], [2.89, 7.31, 38.72], [0.58, 7.29, 37.05], [2.88, 7.28, 35.4], [0.58, 7.43, 33.67], [2.88, 7.31, 32.17], [0.59, 2.9, 43.68], [2.89, 2.9, 42.14], [0.6, 2.9, 40.4], [2.89, 2.9, 38.72], [0.58, 2.92, 37.05], [2.88, 2.94, 35.4], [0.58, 2.8, 33.7], [2.89, 2.93, 32.21], [2.89, 0.69, 43.68], [0.59, 0.69, 42.14], [2.89, 0.69, 40.4], [0.6, 0.69, 38.72], [2.97, 0.69, 37.05], [0.68, 0.69, 35.43], [3.02, 0.7, 33.84], [0.77, 0.72, 31.89], [2.89, 5.1, 43.68], [0.59, 5.1, 42.14], [2.89, 5.11, 40.4], [0.6, 5.11, 38.72], [2.84, 5.11, 37.08], [0.53, 5.12, 35.37], [2.77, 5.12, 33.67], [0.48, 5.12, 32.25]], "largest_force_eV_per_A": 0.015}, "notes_on_the_results": {"warnings": ["The joined cell has rearranged, moving an atom of O in Te₂SO₇ by 2.4 Å, and another search could end elsewhere."]}, "run_times": ["structure search with the learned potential PET-MAD and D3 (92 atoms): 520 s on 16 vCPUs (AMD EPYC).", "r²SCAN+rVV10 potentials and edges of a bulk crystal in our DFT code (20 atoms): 8 s on 16 vCPUs (AMD EPYC).", "HSE06 band edges of a bulk crystal in our DFT code (20 atoms): 12 s on 16 vCPUs (Intel Xeon).", "r²SCAN+rVV10 relaxation of a slab in our DFT code, 6 runs (32 to 92 atoms): 68 to 1,087 s each on 16 vCPUs (Intel Xeon).", "r²SCAN+rVV10 single point of a slab in our DFT code, 5 runs (32 to 92 atoms): 35 to 364 s each on 16 vCPUs (Intel Xeon)."]}